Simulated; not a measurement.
{"material": "Pm-3m Sr₃SnO(110) on I-42d CaGeN₂(110)", "family": "metals on semiconductors and insulators", "design": {"substrate": "CaGeN2", "film": "Sr3SnO", "fit": 1}, "method": "One abrupt interface between two stoichiometric slabs in vacuum, at 0 K, with the film strained to the substrate. Indices are on the axes of each space group's standard setting. Each crystal was relaxed beforehand in r²SCAN+rVV10 in VASP. The learned potential PET-MAD ranked its faces and endings, and with D3 chose the arrangement, and but for magnetic metals and some other magnets set the film's thinning and inner displacements and each slab's far face, which DFT holds as they are. r²SCAN+rVV10 in our DFT code (PAW, 480 eV, dipole correction) relaxed up to 6 Å on each side of the interface, and the same atoms of each slab alone, for up to three pairs of endings. The values are those of the pair with the highest work of separation less the cost of its two cuts, which is the potential's less what the bare slabs gain in DFT. Band edges are those of the unstrained bulk crystals in HSE06, plus any spin–orbit shift from r²SCAN in VASP, lined up by the atoms' potentials in each slab's middle, and followed to the interface along any field there.", "check_against_measurements": {"summary": "The barriers were compared with published measurements on 249 pairs, whatever face was measured and with a pair's two barriers related by its measured gap, and were 0.45 eV off for electrons and 0.53 for holes (root mean square), with the largest misses on wide gaps. Their differences between two substrates under one metal beat predicting none, though for electrons only narrowly without the gaps of over 5 eV, but those between two metals on one substrate didn't: they were 0.44 eV off against 0.38, though 70% of those measured at 0.2 eV or more had the right sign. The works were compared with those of 62 pairs, mostly from liquid drops on ceramics or glass and then raised by 28% (the median by which the solid metals' calculated surface energies exceed their liquids' measured surface tensions), and were 0.76 J/m² too high on average, most of all on nitrides, SiC and diamond, and their differences were worse than predicting none (1.04 against 0.54 J/m²). The dipole is unchecked. Where two metals' barriers were calculated to differ by 0.65 eV or more, the measured difference was typically a third of that, so a ranking of metals is the calculation's, and may not hold in real contacts. The 25 electron barriers that were calculated at 0.6 eV or less, with 1.5 eV or more for holes, were 0.5 eV too low on average. About a fifth of the library was added after this comparison: most of its magnets, ordered alloys and semimetals, every crystal of over 24 atoms, and those with Pr, Nd or a noble gas. Eleven electron barriers with those metals, seven of them Cr's, were then 0.77 eV off, or 0.43 without Cr on BN, which was 2.2 eV too low. Three more were stopped unfinished.", "properties": {"electron barrier": {"bar": "missed, with an error in a change of substrate of 0.63 eV, against a bar of 0.40 and 1.31 for predicting no change", "least_change_taken_as_resolved": "0.65 eV"}, "hole barrier": {"bar": "missed, with an error in a change of substrate of 0.80 eV, against a bar of 0.40 and 1.71 for predicting no change", "least_change_taken_as_resolved": "0.8 eV"}}, "failed": {"a barrier's change between two metals on one substrate": "an error of 0.44 eV, against a bar of 0.40 and 0.38 for predicting no change", "work of separation": "an error in a change of 1.04 J/m², against a bar of 0.45 and 0.54 for predicting no change"}}, "known_limit": "Against measurements of liquid metals on crystals with a gap, this method's works of separation did worse than predicting no change. They are those of ideal, clean faces, and can be many times the measured ones, above all on diamond, SiC and nitrides.", "warnings": ["Nothing tests how far the two crystals would react in time, or whether this interface could be grown. Other faces, endings or oxygen contents can give very different values."], "caution": "Some of these results are doubtful; see the notes after them.", "substrate": {"formula": "CaGeN2", "space_group": "I-42d", "lattice_lengths_A": [5.435, 5.435, 7.067], "face": "(110)", "cells_in_the_ending": 1, "outer_planes_before_relaxing": "N, CaGe at 0.3 Å, N at 0.6 Å, N at 1.9 Å", "on_the_relaxed_bare_face": "each element's outermost atom lies at a depth of 0.0 Å for N, 0.1 Å for Ca and 0.6 Å for Ge", "hse06_gap_eV": 4.01, "r2scan_rvv10_gap_without_spin_orbit_coupling_eV": 3.28, "spin_orbit_coupling_included": true, "bare_ionisation_energy_eV": 5.05, "bare_electron_affinity_eV": 1.04}, "film": {"formula": "Sr3SnO", "space_group": "Pm-3m", "lattice_lengths_A": [5.131, 5.131, 5.131], "face": "(110)", "cells_in_the_ending": 1, "outer_planes_before_relaxing": "Sr, SrSnO at 1.8 Å (the cut goes through a plane of Sr₂, and leaves it partly filled, with Sr)", "on_the_relaxed_bare_face": "each element's outermost atom lies at a depth of 0.0 Å for Sr, 1.5 Å for O and 1.6 Å for Sn", "note": "The lattice lengths are the unstrained crystal's, and the bare levels the strained film's.", "bare_work_function_eV": 1.94}, "fit": "3 cells of Sr₃SnO(110) on 4 of CaGeN₂(110), with [1-10] along [001], in 108.6 Å² and 220 atoms; the film is strained by −0.1% and −2.6% in the plane and +0.6% along its normal", "values": {"electron_barrier_eV": 2.03, "hole_barrier_eV": 1.98, "work_of_separation_J_per_m2": 0.84, "shortest_distance_across_A": 2.44, "interface_dipole_eV": -1.13}, "standard_errors": {"electron_barrier_eV": 0.2, "hole_barrier_eV": 0.2, "interface_dipole_eV": 0.2}, "definitions": {"electron_barrier_eV": "The substrate's conduction edge less the Fermi level.", "hole_barrier_eV": "The Fermi level less the substrate's valence edge.", "work_of_separation_J_per_m2": "The energy to part the interface into two relaxed slabs, with the film still strained.", "shortest_distance_across_A": "The shortest distance between an atom of the substrate and one of the film.", "interface_dipole_eV": "How far joining raises the film's levels against the substrate's, from where a common vacuum level puts them.", "standard_errors": "Rough allowances for tied endings, a field in a slab, charge in r²SCAN's bands or a semimetal's gap on the k-mesh. They aren't statistical, and leave out the method's own error."}, "search": ["the learned potential PET-MAD, with D3's dispersion, relaxed 32 placings, and has a work of separation of 0.85 J/m² for this one", "CaGeN₂ ends, before relaxing and in one cell of its face, in N, CaGe at 0.3 Å, N at 0.6 Å, N at 1.9 Å", "Sr₃SnO ends, before relaxing and in one cell of its face, in Sr, SrSnO at 1.8 Å (the cut goes through a plane of Sr₂, and leaves it partly filled, with Sr)"], "other_endings": [], "bonding": "shortest distance across 2.44 Å (Sr–N, the film's atom first); contacts within 1.17 times their covalent radii and 0.7 Å of both atoms' shortest: Sr–N 4.6 per nm² at 2.44–2.81 Å, Sr–Ge 3.7 per nm² at 3.17–3.42 Å, Sn–Ca 1.8 per nm² at 3.52–3.64 Å, Sr–Ca 1.8 per nm² at 4.06–4.17 Å", "structure": {"cell_A": [[4.783, 5.202, 0.0], [-11.317, 10.405, 0.0], [0.0, 0.0, 48.0]], "symbols": "N Ca Ge N N Ca Ge N N Ca Ge N N Ca Ge N N Ca Ge N N Ca Ge N N Ca Ge N N Ca Ge N N Ca Ge N N Ca Ge N N Ca Ge N N Ca Ge N N Ca Ge N N Ca Ge N N Ca Ge N N Ca Ge N N Ca Ge N N Ca Ge N N Ca Ge N N Ca Ge N N Ca Ge N N Ca Ge N N Ca Ge N N Ca Ge N N Ca Ge N N Ca Ge N N Ca Ge N N Ca Ge N N Ca Ge N N Ca Ge N N Ca Ge N N Ca Ge N N Ca Ge N N Ca Ge N N Ca Ge N N Ca Ge N N Ca Ge N N Ca Ge N N Ca Ge N N Ca Ge N Sr Sr Sn O Sr Sr Sr Sn O Sr Sr Sr Sn O Sr Sr Sr Sn O Sr Sr Sr Sn O Sr Sr Sr Sn O Sr Sr Sr Sn O Sr Sr Sr Sn O Sr Sr Sr Sn O Sr Sr Sr Sn O Sr Sr Sr Sn O Sr Sr Sr Sn O Sr", "substrate_atoms": 160, "positions_from_the_learned_potential_A": [[-1.65, 10.34, 7.11], [-6.0, 7.64, 7.24], [-2.82, 5.35, 7.75], [-3.8, 6.9, 7.84], [-3.82, 9.54, 9.15], [-5.53, 5.26, 9.34], [-3.28, 7.8, 9.4], [-1.48, 7.37, 9.64], [-4.1, 7.34, 11.0], [-2.99, 5.22, 11.33], [-5.88, 7.81, 11.27], [-1.24, 9.55, 11.59], [-1.03, 6.95, 12.9], [-3.27, 7.8, 13.2], [-5.66, 5.2, 13.2], [-4.31, 9.96, 13.5], [-1.7, 9.96, 14.82], [-5.88, 7.8, 15.12], [-3.05, 5.2, 15.12], [-3.64, 6.95, 15.43], [-3.86, 9.55, 16.74], [-5.66, 5.2, 17.04], [-3.27, 7.8, 17.04], [-1.48, 7.36, 17.35], [-4.09, 7.36, 18.66], [-3.05, 5.2, 18.97], [-5.88, 7.8, 18.97], [-1.25, 9.55, 19.27], [-1.1, 6.93, 20.56], [-3.33, 7.81, 20.86], [-0.91, 10.39, 20.88], [-4.3, 9.97, 21.11], [-1.74, 9.88, 22.48], [-6.07, 7.84, 22.82], [-3.07, 5.13, 22.73], [-3.88, 6.77, 23.05], [-4.1, 9.44, 24.2], [-5.51, 5.34, 24.64], [-3.12, 7.95, 24.17], [-1.53, 7.69, 24.87], [-6.87, 10.34, 7.11], [-6.44, 12.85, 7.24], [-3.26, 10.56, 7.75], [-4.23, 12.1, 7.84], [-9.04, 9.54, 9.15], [-5.97, 10.46, 9.34], [-3.72, 13.0, 9.4], [-6.7, 7.37, 9.64], [-4.53, 12.55, 11.0], [-3.43, 10.43, 11.33], [-6.32, 13.01, 11.27], [-6.46, 9.55, 11.59], [-6.25, 6.95, 12.9], [-8.49, 7.8, 13.2], [-6.1, 10.4, 13.2], [-9.53, 9.96, 13.5], [-6.92, 9.96, 14.82], [-6.32, 13.01, 15.12], [-3.49, 10.4, 15.12], [-4.08, 12.15, 15.43], [-9.08, 9.55, 16.74], [-6.1, 10.4, 17.04], [-8.49, 7.8, 17.04], [-6.7, 7.36, 17.35], [-4.53, 12.56, 18.66], [-3.49, 10.4, 18.97], [-6.32, 13.01, 18.97], [-6.47, 9.55, 19.27], [-6.24, 6.94, 20.58], [-8.51, 7.84, 20.81], [-6.08, 10.44, 20.88], [-9.48, 10.05, 21.24], [-6.8, 10.13, 22.59], [-6.17, 12.85, 23.0], [-3.52, 10.44, 22.72], [-3.81, 12.22, 22.97], [-8.94, 9.45, 24.48], [-6.2, 9.67, 25.22], [-3.69, 12.77, 24.8], [-6.61, 7.39, 25.18], [4.01, 5.14, 7.11], [-0.34, 2.44, 7.24], [-8.48, 10.56, 7.75], [-9.46, 12.1, 7.84], [1.84, 4.33, 9.15], [-11.19, 10.46, 9.34], [2.38, 2.59, 9.4], [-7.14, 12.57, 9.64], [1.56, 2.14, 11.0], [-8.65, 10.43, 11.33], [-0.22, 2.61, 11.27], [-6.9, 14.75, 11.59], [-6.69, 12.15, 12.9], [2.39, 2.6, 13.2], [-0.0, 0.0, 13.2], [1.35, 4.76, 13.5], [3.96, 4.76, 14.82], [-0.22, 2.6, 15.12], [-8.71, 10.4, 15.12], [-9.3, 12.15, 15.43], [1.8, 4.35, 16.74], [-0.0, 0.0, 17.04], [2.39, 2.6, 17.04], [-7.14, 12.56, 17.35], [1.57, 2.16, 18.66], [-8.71, 10.4, 18.97], [-0.22, 2.6, 18.97], [-6.91, 14.75, 19.27], [-6.64, 12.19, 20.6], [-8.89, 12.94, 20.92], [-11.3, 10.39, 20.92], [1.31, 4.7, 21.18], [3.92, 4.67, 22.5], [-0.09, 2.8, 22.87], [-8.6, 10.35, 22.9], [-9.29, 12.11, 23.26], [1.41, 4.39, 24.32], [-11.08, 10.48, 24.61], [2.52, 2.93, 24.51], [-7.2, 13.53, 25.19], [-1.21, 5.14, 7.11], [-0.78, 7.64, 7.24], [2.4, 5.35, 7.75], [1.42, 6.9, 7.84], [-3.39, 4.33, 9.15], [-0.31, 5.26, 9.34], [1.94, 7.8, 9.4], [-1.04, 2.17, 9.64], [1.13, 7.34, 11.0], [2.23, 5.22, 11.33], [-0.66, 7.81, 11.27], [-0.8, 4.35, 11.59], [-0.59, 1.74, 12.9], [-2.83, 2.6, 13.2], [-0.44, 5.2, 13.2], [-3.87, 4.76, 13.5], [-1.26, 4.76, 14.82], [-0.66, 7.8, 15.12], [2.17, 5.2, 15.12], [1.58, 6.95, 15.43], [-3.42, 4.35, 16.74], [-0.44, 5.2, 17.04], [-2.83, 2.6, 17.04], [-1.04, 2.16, 17.35], [1.13, 7.36, 18.66], [2.17, 5.2, 18.97], [-0.66, 7.8, 18.97], [-0.81, 4.35, 19.27], [-0.51, 1.76, 20.63], [-2.68, 2.65, 20.77], [-0.45, 5.22, 20.87], [-3.92, 4.63, 21.18], [-1.27, 4.83, 22.53], [-0.48, 7.86, 22.69], [2.14, 5.21, 22.75], [1.7, 7.0, 22.9], [-3.34, 4.3, 24.45], [-0.94, 5.28, 25.03], [-2.61, 2.63, 24.44], [-1.18, 2.05, 25.26], [-0.67, 2.73, 40.89], [-8.52, 13.12, 39.57], [-10.94, 10.49, 39.33], [0.66, 4.19, 39.46], [2.07, 5.71, 37.83], [-0.3, 3.14, 37.46], [-11.04, 10.38, 35.78], [-8.6, 13.04, 35.79], [-1.59, 1.74, 35.79], [-0.39, 3.03, 33.97], [2.0, 5.63, 33.97], [-8.64, 12.98, 32.17], [-11.0, 10.43, 32.22], [0.77, 4.35, 32.22], [1.98, 5.78, 30.43], [-0.42, 3.15, 30.18], [-10.85, 10.63, 28.69], [-8.57, 13.15, 28.88], [-1.64, 1.63, 28.63], [2.24, 5.37, 26.81], [-4.44, 6.2, 40.89], [-0.98, 6.19, 39.57], [-3.4, 3.55, 39.33], [-3.11, 7.66, 39.46], [-1.7, 9.18, 37.83], [-4.07, 6.61, 37.46], [-3.5, 3.44, 35.78], [-1.06, 6.1, 35.79], [-5.36, 5.2, 35.79], [-4.17, 6.5, 33.97], [-1.77, 9.1, 33.97], [-1.13, 6.08, 32.11], [-3.48, 3.53, 32.17], [-2.95, 7.82, 32.1], [-1.68, 9.27, 30.37], [-4.12, 6.54, 29.99], [-3.3, 3.54, 27.99], [-0.93, 6.01, 28.52], [-0.67, 10.22, 28.27], [-2.18, 8.6, 27.11], [-8.22, 9.67, 40.89], [-4.75, 9.66, 39.57], [-7.17, 7.02, 39.33], [-6.88, 11.13, 39.46], [-5.47, 12.65, 37.83], [-7.84, 10.08, 37.46], [-7.27, 6.91, 35.78], [-4.83, 9.57, 35.79], [-9.13, 8.67, 35.79], [-7.94, 9.97, 33.97], [-5.55, 12.57, 33.97], [-4.85, 9.49, 32.13], [-7.17, 6.94, 32.21], [-6.71, 11.26, 32.21], [-5.33, 12.6, 30.46], [-7.79, 9.97, 30.12], [-7.05, 7.07, 27.75], [-4.87, 9.67, 28.6], [-9.29, 8.73, 28.61], [-5.89, 12.66, 27.08]], "relaxed_positions_A": [[-1.65, 10.34, 7.11], [-6.0, 7.64, 7.24], [-2.82, 5.35, 7.75], [-3.8, 6.9, 7.84], [-3.82, 9.54, 9.15], [-5.53, 5.26, 9.34], [-3.28, 7.8, 9.4], [-1.48, 7.37, 9.64], [-4.1, 7.34, 11.0], [-2.99, 5.22, 11.33], [-5.88, 7.81, 11.27], [-1.24, 9.55, 11.59], [-1.03, 6.95, 12.9], [-3.27, 7.8, 13.2], [-5.66, 5.2, 13.2], [-4.31, 9.96, 13.5], [-1.7, 9.96, 14.82], [-5.88, 7.8, 15.12], [-3.05, 5.2, 15.12], [-3.64, 6.95, 15.43], [-3.86, 9.55, 16.74], [-5.66, 5.2, 17.04], [-3.27, 7.8, 17.04], [-1.48, 7.36, 17.35], [-4.09, 7.36, 18.66], [-3.05, 5.2, 18.97], [-5.88, 7.8, 18.97], [-1.25, 9.55, 19.27], [-1.09, 6.93, 20.55], [-3.33, 7.82, 20.87], [-0.91, 10.39, 20.88], [-4.3, 9.98, 21.11], [-1.74, 9.88, 22.48], [-6.09, 7.83, 22.82], [-3.08, 5.13, 22.73], [-3.9, 6.77, 23.04], [-4.09, 9.46, 24.2], [-5.52, 5.35, 24.64], [-3.13, 7.95, 24.16], [-1.54, 7.66, 24.86], [-6.87, 10.34, 7.11], [-6.44, 12.85, 7.24], [-3.26, 10.56, 7.75], [-4.23, 12.1, 7.84], [-9.04, 9.54, 9.15], [-5.97, 10.46, 9.34], [-3.72, 13.0, 9.4], [-6.7, 7.37, 9.64], [-4.53, 12.55, 11.0], [-3.43, 10.43, 11.33], [-6.32, 13.01, 11.27], [-6.46, 9.55, 11.59], [-6.25, 6.95, 12.9], [-8.49, 7.8, 13.2], [-6.1, 10.4, 13.2], [-9.53, 9.96, 13.5], [-6.92, 9.96, 14.82], [-6.32, 13.01, 15.12], [-3.49, 10.4, 15.12], [-4.08, 12.15, 15.43], [-9.08, 9.55, 16.74], [-6.1, 10.4, 17.04], [-8.49, 7.8, 17.04], [-6.7, 7.36, 17.35], [-4.53, 12.56, 18.66], [-3.49, 10.4, 18.97], [-6.32, 13.01, 18.97], [-6.47, 9.55, 19.27], [-6.25, 6.94, 20.57], [-8.5, 7.85, 20.81], [-6.08, 10.44, 20.89], [-9.47, 10.06, 21.24], [-6.8, 10.12, 22.6], [-6.16, 12.88, 23.01], [-3.52, 10.45, 22.72], [-3.78, 12.24, 22.96], [-8.98, 9.44, 24.47], [-6.18, 9.67, 25.21], [-3.69, 12.78, 24.81], [-6.6, 7.39, 25.2], [4.01, 5.14, 7.11], [-0.34, 2.44, 7.24], [-8.48, 10.56, 7.75], [-9.46, 12.1, 7.84], [1.84, 4.33, 9.15], [-11.19, 10.46, 9.34], [2.38, 2.59, 9.4], [-7.14, 12.57, 9.64], [1.56, 2.14, 11.0], [-8.65, 10.43, 11.33], [-0.22, 2.61, 11.27], [-6.9, 14.75, 11.59], [-6.69, 12.15, 12.9], [2.39, 2.6, 13.2], [0.0, 0.0, 13.2], [1.35, 4.76, 13.5], [3.96, 4.76, 14.82], [-0.22, 2.6, 15.12], [-8.71, 10.4, 15.12], [-9.3, 12.15, 15.43], [1.8, 4.35, 16.74], [0.0, 0.0, 17.04], [2.39, 2.6, 17.04], [-7.14, 12.56, 17.35], [1.57, 2.16, 18.66], [-8.71, 10.4, 18.97], [-0.22, 2.6, 18.97], [-6.91, 14.75, 19.27], [-6.64, 12.19, 20.61], [-8.88, 12.94, 20.92], [-11.3, 10.39, 20.92], [1.31, 4.69, 21.18], [3.93, 4.68, 22.5], [-0.08, 2.82, 22.87], [-8.6, 10.36, 22.91], [-9.28, 12.12, 23.27], [1.41, 4.4, 24.32], [-11.07, 10.5, 24.61], [2.52, 2.94, 24.53], [-7.18, 13.57, 25.18], [-1.21, 5.14, 7.11], [-0.78, 7.64, 7.24], [2.4, 5.35, 7.75], [1.42, 6.9, 7.84], [-3.39, 4.33, 9.15], [-0.31, 5.26, 9.34], [1.94, 7.8, 9.4], [-1.04, 2.17, 9.64], [1.13, 7.34, 11.0], [2.23, 5.22, 11.33], [-0.66, 7.81, 11.27], [-0.8, 4.35, 11.59], [-0.59, 1.74, 12.9], [-2.83, 2.6, 13.2], [-0.44, 5.2, 13.2], [-3.87, 4.76, 13.5], [-1.26, 4.76, 14.82], [-0.66, 7.8, 15.12], [2.17, 5.2, 15.12], [1.58, 6.95, 15.43], [-3.42, 4.35, 16.74], [-0.44, 5.2, 17.04], [-2.83, 2.6, 17.04], [-1.04, 2.16, 17.35], [1.13, 7.36, 18.66], [2.17, 5.2, 18.97], [-0.66, 7.8, 18.97], [-0.81, 4.35, 19.27], [-0.52, 1.76, 20.62], [-2.68, 2.66, 20.77], [-0.45, 5.22, 20.88], [-3.91, 4.64, 21.17], [-1.28, 4.84, 22.53], [-0.48, 7.85, 22.71], [2.14, 5.21, 22.75], [1.71, 7.0, 22.89], [-3.37, 4.29, 24.43], [-0.97, 5.25, 25.05], [-2.63, 2.62, 24.43], [-1.19, 2.07, 25.26], [-0.68, 2.72, 40.88], [-8.53, 13.11, 39.56], [-10.95, 10.48, 39.33], [0.66, 4.18, 39.46], [2.06, 5.7, 37.82], [-0.31, 3.13, 37.45], [-11.05, 10.37, 35.78], [-8.61, 13.03, 35.78], [-1.6, 1.72, 35.79], [-0.4, 3.02, 33.97], [1.99, 5.62, 33.97], [-8.64, 12.97, 32.19], [-11.01, 10.41, 32.23], [0.76, 4.34, 32.22], [2.0, 5.73, 30.42], [-0.43, 3.11, 30.23], [-10.83, 10.65, 28.65], [-8.58, 13.15, 28.89], [-1.64, 1.62, 28.67], [2.24, 5.35, 26.8], [-4.45, 6.19, 40.88], [-0.99, 6.18, 39.56], [-3.41, 3.54, 39.33], [-3.12, 7.65, 39.46], [-1.71, 9.17, 37.82], [-4.08, 6.6, 37.45], [-3.51, 3.43, 35.78], [-1.07, 6.09, 35.78], [-5.37, 5.19, 35.79], [-4.18, 6.49, 33.97], [-1.78, 9.09, 33.97], [-1.12, 6.08, 32.11], [-3.48, 3.51, 32.17], [-2.96, 7.8, 32.11], [-1.71, 9.25, 30.37], [-4.15, 6.52, 30.0], [-3.27, 3.5, 28.06], [-0.87, 5.98, 28.5], [-0.67, 10.2, 28.33], [-2.14, 8.57, 27.1], [-8.23, 9.66, 40.88], [-4.76, 9.65, 39.56], [-7.18, 7.01, 39.33], [-6.89, 11.12, 39.46], [-5.48, 12.64, 37.82], [-7.85, 10.06, 37.45], [-7.28, 6.9, 35.78], [-4.84, 9.56, 35.78], [-9.14, 8.66, 35.79], [-7.95, 9.96, 33.97], [-5.56, 12.56, 33.97], [-4.86, 9.48, 32.13], [-7.21, 6.93, 32.23], [-6.73, 11.24, 32.21], [-5.38, 12.6, 30.45], [-7.82, 9.94, 30.14], [-7.08, 7.07, 27.72], [-4.87, 9.67, 28.61], [-9.3, 8.71, 28.64], [-5.92, 12.67, 27.06]], "largest_force_eV_per_A": 0.068}, "notes_on_the_results": {"warnings": ["Sr₃SnO has few states at its Fermi level, which its faces, strain or doping can therefore move, and it's calculated without spin–orbit coupling. On this k-mesh its slab shows a gap of 0.40 eV, within which that level is unsure, and the standard errors allow half of it."]}, "run_times": ["structure search with the learned potential PET-MAD and D3 (220 atoms): 450 s on 16 vCPUs (AMD EPYC).", "r²SCAN+rVV10 potentials and edges of a bulk crystal in our DFT code (8 atoms): 5 s on 16 vCPUs (AMD EPYC).", "HSE06 band edges of a bulk crystal in our DFT code (8 atoms): 9 s on 16 vCPUs (Intel Xeon).", "r²SCAN+rVV10 relaxation of a slab in our DFT code, 2 runs (160 to 220 atoms): 206 to 797 s each on 16 vCPUs (AMD EPYC).", "r²SCAN+rVV10 single point of a slab in our DFT code (220 atoms): 348 s on 60 vCPUs (AMD EPYC).", "r²SCAN+rVV10 single point of a slab in our DFT code (160 atoms): 204 s on 16 vCPUs (AMD EPYC).", "r²SCAN+rVV10 relaxation of a slab in our DFT code (60 atoms): 202 s on 16 vCPUs (Intel Xeon).", "r²SCAN+rVV10 single point of a slab in our DFT code (60 atoms): 387 s on 16 vCPUs (Intel Xeon)."]}